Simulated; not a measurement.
{"series": "The (110) films of CuAl2 (θ phase) with both faces ending in Al that, as cut, lies 1.35 Å above the next layer, of Al", "what_changes": "the thickness", "about": "These values are gathered from the members' own records, and the series may have further members that aren't given here. A pair of members is compared in the methods that have both. The methods disagree on it if two put it in opposite orders, each by more than any stated margin, and it's otherwise too close to tell if one is within that margin. Signs are counted likewise. A percentage is null where the mean size is within the margin. Agreement between methods doesn't show that they're right.", "quantities": [{"quantity": "the ballistic conductance per area along [001], in 1/(fΩ m²)", "methods_and_checks": ["Plane-wave DFT in VASP, for perfect, free-standing cuts through the crystal, relaxed in r²SCAN in their shortest repeat, and scaled to each other method's lattice. Sizes are nominal. The ballistic conductance counts the open channels at 300 K, and isn't a resistivity. It hasn't been checked against measurements."], "members": [{"member": "0.57 nm, of Al6Cu2", "r²SCAN": 0.864, "PBEsol": 0.932, "RPBE": 0.878}, {"member": "0.99 nm, of Al10Cu4", "r²SCAN": 0.941, "PBEsol": 0.96, "RPBE": 0.928}, {"member": "1.41 nm, of Al14Cu6", "r²SCAN": 0.798, "PBEsol": 0.786, "RPBE": 0.737}, {"member": "1.84 nm, of Al18Cu8", "r²SCAN": 0.822, "PBEsol": 0.869, "RPBE": 0.866}, {"member": "2.26 nm, of Al22Cu10", "r²SCAN": 0.821, "PBEsol": 0.833, "RPBE": 0.792}, {"member": "3.11 nm, of Al30Cu14", "r²SCAN": 0.88, "PBEsol": 0.905, "RPBE": 0.885}, {"member": "3.96 nm, of Al38Cu18", "r²SCAN": 0.827, "PBEsol": 0.864, "RPBE": 0.856}, {"member": "4.80 nm, of Al46Cu22", "r²SCAN": 0.845, "PBEsol": 0.894, "RPBE": 0.869}], "agreement": {"margin": 0.03, "all methods": {"on_each_member's_sign": {"agree": 8, "disagree": 0}, "on_each_pair's_order": {"agree": 11, "disagree": 0, "too_close_to_tell": 17}}, "PBEsol against r²SCAN": {"on_each_member's_sign": {"agree": 8, "disagree": 0}, "on_each_pair's_order": {"agree": 15, "disagree": 0, "too_close_to_tell": 13}, "mean_difference": 0.0306, "mean_absolute_difference_as_percent_of_the_mean_size": 4.0, "mean_absolute_difference_in_changes_between_members_as_percent_of_their_mean_size": 58.4}, "RPBE against r²SCAN": {"on_each_member's_sign": {"agree": 8, "disagree": 0}, "on_each_pair's_order": {"agree": 12, "disagree": 0, "too_close_to_tell": 16}, "mean_difference": 0.00163, "mean_absolute_difference_as_percent_of_the_mean_size": 3.2, "mean_absolute_difference_in_changes_between_members_as_percent_of_their_mean_size": 79.5}}}, {"quantity": "the ballistic conductance per area along [1-1-1], in 1/(fΩ m²)", "methods_and_checks": ["Plane-wave DFT in VASP, for perfect, free-standing cuts through the crystal, relaxed in r²SCAN in their shortest repeat, and scaled to each other method's lattice. Sizes are nominal. The ballistic conductance counts the open channels at 300 K, and isn't a resistivity. It hasn't been checked against measurements."], "members": [{"member": "0.57 nm, of Al6Cu2", "r²SCAN": 0.988, "PBEsol": 1.07, "RPBE": 0.999}, {"member": "0.99 nm, of Al10Cu4", "r²SCAN": 0.939, "PBEsol": 0.975, "RPBE": 0.972}, {"member": "1.41 nm, of Al14Cu6", "r²SCAN": 0.794, "PBEsol": 0.805, "RPBE": 0.774}, {"member": "1.84 nm, of Al18Cu8", "r²SCAN": 0.753, "PBEsol": 0.806, "RPBE": 0.805}, {"member": "2.26 nm, of Al22Cu10", "r²SCAN": 0.77, "PBEsol": 0.801, "RPBE": 0.776}, {"member": "3.11 nm, of Al30Cu14", "r²SCAN": 0.788, "PBEsol": 0.819, "RPBE": 0.802}, {"member": "3.96 nm, of Al38Cu18", "r²SCAN": 0.766, "PBEsol": 0.8, "RPBE": 0.792}, {"member": "4.80 nm, of Al46Cu22", "r²SCAN": 0.751, "PBEsol": 0.788, "RPBE": 0.774}], "agreement": {"margin": 0.03, "all methods": {"on_each_member's_sign": {"agree": 8, "disagree": 0}, "on_each_pair's_order": {"agree": 12, "disagree": 1, "too_close_to_tell": 15}}, "PBEsol against r²SCAN": {"on_each_member's_sign": {"agree": 8, "disagree": 0}, "on_each_pair's_order": {"agree": 14, "disagree": 0, "too_close_to_tell": 14}, "mean_difference": 0.0394, "mean_absolute_difference_as_percent_of_the_mean_size": 4.8, "mean_absolute_difference_in_changes_between_members_as_percent_of_their_mean_size": 23.3}, "RPBE against r²SCAN": {"on_each_member's_sign": {"agree": 8, "disagree": 0}, "on_each_pair's_order": {"agree": 12, "disagree": 1, "too_close_to_tell": 15}, "mean_difference": 0.0181, "mean_absolute_difference_as_percent_of_the_mean_size": 2.8, "mean_absolute_difference_in_changes_between_members_as_percent_of_their_mean_size": 25.8}}}, {"quantity": "the excess energy over the bulk and any surplus element, for the nominal surface, as a mean of both faces, in J/m²", "methods_and_checks": ["Plane-wave DFT in VASP, for perfect, free-standing cuts through the crystal, relaxed in r²SCAN in their shortest repeat, and scaled to each other method's lattice. Sizes are nominal. The ballistic conductance counts the open channels at 300 K, and isn't a resistivity. It hasn't been checked against measurements."], "members": [{"member": "0.57 nm, of Al6Cu2", "r²SCAN": 1.11, "PBEsol": 1.17, "RPBE": 0.94}, {"member": "0.99 nm, of Al10Cu4", "r²SCAN": 1.13, "PBEsol": 1.19, "RPBE": 0.96}, {"member": "1.41 nm, of Al14Cu6", "r²SCAN": 1.12, "PBEsol": 1.18, "RPBE": 0.95}, {"member": "1.84 nm, of Al18Cu8", "r²SCAN": 1.13, "PBEsol": 1.2, "RPBE": 0.98}, {"member": "2.26 nm, of Al22Cu10", "r²SCAN": 1.13, "PBEsol": 1.19, "RPBE": 0.97}, {"member": "3.11 nm, of Al30Cu14", "r²SCAN": 1.12, "PBEsol": 1.18, "RPBE": 0.96}, {"member": "3.96 nm, of Al38Cu18", "r²SCAN": 1.12, "PBEsol": 1.18, "RPBE": 0.96}, {"member": "4.80 nm, of Al46Cu22", "r²SCAN": 1.12, "PBEsol": 1.19, "RPBE": 0.97}], "agreement": {"margin": 0.03, "all methods": {"on_each_member's_sign": {"agree": 8, "disagree": 0}, "on_each_pair's_order": {"agree": 0, "disagree": 0, "too_close_to_tell": 28}}, "PBEsol against r²SCAN": {"on_each_member's_sign": {"agree": 8, "disagree": 0}, "on_each_pair's_order": {"agree": 0, "disagree": 0, "too_close_to_tell": 28}, "mean_difference": 0.0625, "mean_absolute_difference_as_percent_of_the_mean_size": 5.6, "mean_absolute_difference_in_changes_between_members_as_percent_of_their_mean_size": null}, "RPBE against r²SCAN": {"on_each_member's_sign": {"agree": 8, "disagree": 0}, "on_each_pair's_order": {"agree": 0, "disagree": 0, "too_close_to_tell": 28}, "mean_difference": -0.161, "mean_absolute_difference_as_percent_of_the_mean_size": 14.4, "mean_absolute_difference_in_changes_between_members_as_percent_of_their_mean_size": null}}}]}